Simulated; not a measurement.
{"property": "cleavage with guests", "host": "Si", "host_structure": "diamond-cubic", "plane": "(1 1 1)", "guest": "Sn on Si sites", "coverage": "1.95 per nm², which is 1 in 4 of the plane's own cells", "series": ["The cleavage of diamond-cubic Si on (1 1 1), with guests on Si sites, 1 in 4 cells", "The cleavage of diamond-cubic Si on (1 1 1), with Sn on Si sites"], "definition": "The guests lie in an ordered sheet at the cut. The work of separation is the energy to part the crystal at a cut, per unit area, and so is the sum of the two new faces' energies. The rigid one moves the two sides apart with no atom relaxed, and the traction is its slope with the opening. The relaxed work's change for each guest is the guest's energy on the new face less that in the crystal, which is the segregation energy in Rice and Wang's theory of embrittlement. A negative one weakens the crystal. The number of guests is fixed, as in a fast fracture, and every cell is neutral. The relaxed work takes them from their lowest form in the crystal to their lowest on a face, and the rigid one parts the crystal as it has relaxed around them. The rigid values are those of one cut. The cut one layer further along, or one that leaves the guests on the other half, can be weaker. Other defects of the same atoms in the crystal, such as an interstitial guest beside a vacancy, weren't searched, and may be lower. The z axis is the plane's normal, so a slab's upper face is (1 1 1).", "method": "r²SCAN in VASP 6.6.1 (a patched build), on 48 sites that are 18.8 Å thick, in a cell of 7.69 × 7.69 Å at 60°, with about 12.5 Å of vacuum once they're apart. The learned potential PET-MAD ranked the plane's cuts, of which r²SCAN's lowest was taken, and searched the clean faces for a reconstruction in this cell. It then relaxed the guest from the faces' outermost Si sites, and from each sort of Si site in the crystal, in 101 relaxations. r²SCAN relaxed the lowest forms, and every value and structure here is DFT's. In the crystal the plane's lattice and the cell's lean were held, and its height relaxed on the coarser mesh, so the traction at no opening isn't quite zero. Moments were tried with the guest on a face. Proposed forms in which a layer peels off, or a whole dense plane of a clean face slides onto other sites, were left out, since in a metastable crystal they begin another phase. The slab's middle, with 16 of its atoms, was held as in the crystal. The rest was relaxed on 9 k-points, and the energy is on 25 k-points, with Gaussian smearing of 0.1 eV and, where its faces differ, a dipole correction. A relaxation had that only if the slab has a gap and its two vacuum levels differ by over 1 eV. The closed cell has the same points in the plane, and its cut was opened by lengthening its third vector, with fewer points along that as it opens. All values are from plane waves to 600 eV and the PAW datasets Si and Sn_d_GW. Stresses were corrected for the basis's Pulay stress. Moments, parallel on each face, were tried on the atoms that lose bonds, in the rigid cut and in any low slab with a gap under 0.6 eV. A magnetic state is given if it's over 4 meV lower, so where moments are just setting in, a traction can be too high by a few per cent of the peak. PBEsol and r²SCAN+rVV10 repeated the key energies, and the traction at r²SCAN's peak, as single points on its structures, strained to their own lattices, but for r²SCAN+rVV10, which is on r²SCAN's. HSE06 repeated the relaxed work on the unstrained structures and 4 k-points, with r²SCAN's change to the finer mesh added. The other functionals had the starting moments of r²SCAN's magnetic states, and tried no others. Bader's charges are from critic2. Its grid moves them by up to 0.07 e among the perfect crystal's like atoms, whose mean is given. In Si's buckled faces they make the raised atoms positive, though those are usually held to take the electrons, so they aren't a measure of how the dangling bonds are filled. Neighbours are listed out to 2.87 Å, or to 1.22 times the nearest one's distance if that is more, and gaps are those on the k-mesh. There is no spin–orbit coupling, zero-point motion or temperature.", "known_errors": "Values of this sort haven't been checked against measurements. In a few tests, a finer k-mesh, a thicker slab or single points in a second code, our DFT code, moved a guest's change in the relaxed work by about 0.01 eV, or under 1% of its cell's work. A harder search of 9 random cases moved none by over 0.01 eV. Those forms are included, but a face, or a guest on a site, may have a lower one too. The changes in the rigid work and the traction depend far more on the guest's form, and on how it lies to the cut: with N in AlN, two equally low forms give the first as 0.0 and −1.0 eV. ", "doubts": ["Some of these results are doubtful; see the notes after them."], "change_in_the_relaxed_work_eV_per_guest": {"r2SCAN": -0.78, "PBEsol": -0.71, "r2SCAN+rVV10": -0.75, "HSE06": -0.77}, "agreement_on_that_change": "The methods agree on the sign. They span 0.07 eV, or 9% of their mean size.", "change_in_the_relaxed_work_percent": {"r2SCAN": -8.0, "PBEsol": -7.9, "r2SCAN+rVV10": -7.1, "HSE06": -7.8}, "change_in_the_rigid_work_eV_per_guest": {"r2SCAN": -0.38, "PBEsol": -0.41, "r2SCAN+rVV10": -0.37}, "change_in_the_peak_traction_percent": {"r2SCAN": -4.4, "PBEsol": -4.4, "r2SCAN+rVV10": -4.1}, "agreement_on_the_traction's_change": "The methods agree on the sign. They span 0.3 percentage points, or 7% of their mean size.", "relaxed_work_of_separation_J_per_m2": {"with_guests": {"r2SCAN": 2.79, "PBEsol": 2.61, "r2SCAN+rVV10": 3.07, "HSE06": 2.82}, "clean": {"r2SCAN": 3.03, "PBEsol": 2.84, "r2SCAN+rVV10": 3.3, "HSE06": 3.06}}, "peak_traction_GPa": {"with_guests": {"r2SCAN": 21.3, "PBEsol": 20.4, "r2SCAN+rVV10": 21.8}, "clean": {"r2SCAN": 22.2, "PBEsol": 21.4, "r2SCAN+rVV10": 22.7}}, "cut": {"bonds_broken_in_the_cell": "4 Si–Si of 2.36 Å", "outermost_atoms": "4 Si on both faces", "gap_between_its_atomic_planes_ang": 2.36}, "perfect_crystal_r2SCAN": {"space_group": "Fd-3m (227)", "conventional_cell_to_which_the_indices_refer": {"a_ang": 5.44}, "gap_eV": 0.8, "atoms": [{"element": "Si", "neighbours_ang": "4 Si at 2.356", "bader_charge_e": 0.0}]}, "guest_in_the_crystal_r2SCAN": {"distance_from_the_cut's_middle_ang": 1.16, "neighbours_ang": "3 Si at 2.501, 1 Si at 2.536", "bader_charge_e": 0.12, "expansion_along_the_normal_ang": 0.11, "gap_eV": 0.69, "starts_on_the_coarser_mesh": [{"start": "one of the search's", "ended": "as the one given"}, {"start": "a shake of the best", "energy_eV": 0.0}], "structure": {"cell_ang": [[7.693, 0.0, 0.0], [3.847, 6.663, 0.0], [0.0, 0.0, 18.953]], "atoms_ang": ["Si 1.923 1.110 1.374", "Si 3.870 2.234 2.022", "Si 3.862 2.230 4.376", "Si 5.770 3.331 5.187", "Si 5.770 3.331 7.526", "Si 7.694 4.442 8.294", "Si 7.690 4.440 10.648", "Si 9.617 5.552 11.403", "Si 9.617 5.552 13.739", "Si 11.521 6.651 14.565", "Si 11.436 6.602 16.910", "Si 3.843 4.444 1.185", "Si 5.770 5.525 2.022", "Si 5.770 5.534 4.376", "Si 7.694 6.662 5.143", "Si 7.694 6.663 7.504", "Si 9.617 7.773 8.294", "Si 9.617 7.777 10.648", "Si 11.540 8.884 11.445", "Si 11.538 8.884 13.808", "Si 13.463 10.016 14.565", "Si 13.463 10.114 16.910", "Si 15.385 11.105 17.764", "Si 5.770 1.107 1.185", "Si 7.670 2.234 2.022", "Si 7.678 2.230 4.376", "Si 9.617 3.333 5.143", "Si 9.617 3.332 7.504", "Si 11.540 4.442 8.294", "Si 11.544 4.440 10.648", "Si 13.463 5.552 11.445", "Si 13.463 5.550 13.808", "Si 15.406 6.651 14.565", "Si 15.491 6.602 16.910", "Si 17.310 7.771 17.764", "Si 7.697 4.444 1.185", "Si 9.617 5.552 1.984", "Si 9.617 5.552 4.348", "Si 11.539 6.662 5.143", "Si 11.540 6.663 7.504", "Si 13.463 7.773 8.294", "Si 13.463 7.773 10.656", "Si 15.387 8.884 11.445", "Si 15.388 8.884 13.808", "Si 17.310 9.994 14.602", "Si 17.310 9.994 16.966", "Si 19.235 11.105 17.764", "Sn 13.463 7.773 17.791"]}}, "guest_on_a_face_r2SCAN": {"face": "upper", "height_over_the_host's_outermost_atom_ang": 0.99, "neighbours_ang": "2 Si at 2.579, 1 Si at 2.671", "bader_charge_e": 0.27, "ionisation_energy_of_the_highest_filled_level_which_may_be_a_surface_state_eV": {"upper_face": 4.76, "lower_face": 4.95}, "starts_on_the_coarser_mesh": [{"start": "one of the search's", "ended": "as the one given"}, {"start": "one of the search's", "energy_eV": 0.49, "face": "upper", "height_over_the_host's_outermost_atom_ang": 1.31, "neighbours_ang": "3 Si at 2.634"}, {"start": "one of the search's", "energy_eV": 0.21, "face": "upper", "height_over_the_host's_outermost_atom_ang": -0.57, "neighbours_ang": "2 Si at 2.489, 1 Si at 2.510"}, {"start": "one of the search's", "energy_eV": 0.35, "face": "upper", "height_over_the_host's_outermost_atom_ang": 1.01, "neighbours_ang": "1 Si at 2.738, 2 Si at 2.924"}, {"start": "a trial of moments", "energy_eV": 0.18, "face": "upper", "height_over_the_host's_outermost_atom_ang": 1.21, "neighbours_ang": "3 Si at 2.630", "moment_muB": 0.0}, {"start": "a trial of moments on the proposal", "energy_eV": 0.18, "face": "upper", "height_over_the_host's_outermost_atom_ang": 1.15, "neighbours_ang": "3 Si at 2.630", "moment_muB": 0.0}, {"start": "a trial of moments on the proposal", "energy_eV": 0.33, "face": "upper", "height_over_the_host's_outermost_atom_ang": 0.74, "neighbours_ang": "1 Si at 2.687, 2 Si at 2.896", "moment_muB": 0.15}, {"start": "a shake of the best", "energy_eV": 0.0}, {"start": "a shake of a magnetic form", "energy_eV": 0.18, "face": "upper", "height_over_the_host's_outermost_atom_ang": 1.16, "neighbours_ang": "3 Si at 2.631", "moment_muB": 0.0}], "structure": {"cell_ang": [[7.693, 0.0, 0.0], [3.847, 6.663, 0.0], [0.0, 0.0, 29.0]], "atoms_ang": ["Si 1.922 0.016 6.337", "Si 3.845 1.141 5.850", "Si 3.845 2.283 9.403", "Si 5.769 3.317 10.250", "Si 5.768 3.331 12.532", "Si 7.692 4.442 13.317", "Si 7.692 4.442 15.672", "Si 9.615 5.552 16.458", "Si 9.627 5.565 18.743", "Si 11.538 6.615 19.610", "Si 13.433 8.893 22.724", "Si 3.845 3.111 7.167", "Si 5.768 4.501 7.116", "Si 5.768 5.481 9.335", "Si 7.692 6.653 10.076", "Si 7.692 6.663 12.532", "Si 9.615 7.773 13.317", "Si 9.615 7.773 15.672", "Si 11.538 8.883 16.458", "Si 11.538 8.894 18.902", "Si 13.463 10.056 19.639", "Si 13.488 11.023 21.850", "Si 15.385 12.435 21.842", "Si 5.768 0.016 6.337", "Si 7.692 1.140 5.850", "Si 7.692 2.283 9.402", "Si 9.615 3.317 10.250", "Si 9.615 3.331 12.532", "Si 11.538 4.442 13.317", "Si 11.538 4.442 15.672", "Si 13.462 5.552 16.458", "Si 13.450 5.565 18.743", "Si 15.385 6.581 19.585", "Si 15.385 7.804 22.846", "Si 17.337 8.893 22.724", "Si 7.692 3.111 7.167", "Si 9.615 4.501 7.116", "Si 9.615 5.481 9.335", "Si 11.538 6.652 10.076", "Si 11.538 6.663 12.532", "Si 13.462 7.773 13.317", "Si 13.462 7.773 15.672", "Si 15.385 8.883 16.458", "Si 15.385 8.878 18.912", "Si 17.307 10.056 19.639", "Si 17.282 11.023 21.850", "Si 19.232 12.364 21.809", "Sn 11.538 7.546 23.839"]}}, "clean_slab_r2SCAN": {"ionisation_energy_of_the_highest_filled_level_which_may_be_a_surface_state_eV": 4.97, "largest_move_from_the_crystal's_sites_ang": 1.62, "gain_over_the_plane's_own_cell_by_reconstructing_J_per_m2": 0.12}, "rigid_opening_with_guests_r2SCAN": {"columns": ["opening_ang", "energy_J_per_m2", "traction_GPa", "gap_eV", "largest_moment_muB"], "rows": ["0 | 0.0 | 0.0 | 0.69 | –", "0.25 | 0.239 | 16.3 | 0.68 | –", "0.45 | 0.616 | 20.6 | 0.66 | –", "0.61 | 0.953 | 21.3 | 0.61 | –", "0.65 | 1.038 | 21.2 | 0.59 | –", "0.9 | 1.553 | 19.7 | 0.42 | –", "1.4 | 2.408 | 13.3 | 0.12 | 0.1", "2.2 | 2.933 | 2.62 | 0.25 | 0.3", "apart | 3.074 | – | 0.28 | 0.33"]}, "rigid_opening_clean_r2SCAN": {"columns": ["opening_ang", "energy_J_per_m2", "traction_GPa", "gap_eV", "largest_moment_muB"], "rows": ["0 | 0.0 | 0.01 | 0.81 | –", "0.25 | 0.252 | 17.1 | 0.78 | –", "0.45 | 0.648 | 21.6 | 0.74 | –", "0.6 | 0.979 | 22.2 | 0.7 | –", "0.65 | 1.09 | 22.2 | 0.68 | –", "0.9 | 1.627 | 20.5 | 0.51 | –", "1.4 | 2.517 | 13.9 | 0.2 | 0.09", "2.2 | 3.052 | 2.63 | 0.53 | 0.24", "apart | 3.193 | – | 0.68 | 0.26"]}, "notes_on_the_results": {"doubts": ["The clean slab's relaxation reaches its held middle, whose bonds changed by up to 4.2% and whose forces reach 0.6 eV/Å. So a thicker slab may give a lower work."]}, "run_times": ["r²SCAN relaxation of the crystal, in VASP (2 atoms): 70 s on 16 vCPUs (AMD EPYC).", "a search of cuts and their faces on the learned potential PET-MAD (12 atoms): 92 s on 16 vCPUs (AMD EPYC).", "r²SCAN relaxation of a slab, in VASP, 2 runs (12 atoms): 86 to 318 s each on 16 vCPUs (AMD EPYC).", "r²SCAN relaxation of a slab, from a shake, in VASP (12 atoms): 446 s on 16 vCPUs (AMD EPYC).", "a search of faces in a wider cell on the learned potential PET-MAD (48 atoms): 636 s on 16 vCPUs (AMD EPYC).", "r²SCAN relaxation of a slab, in VASP, 9 runs (48 atoms): 457 to 5,359 s each on 32 vCPUs (AMD EPYC, Intel Xeon).", "r²SCAN trial of moments, in VASP, 6 runs (48 atoms): 747 to 1,818 s each on 32 vCPUs (AMD EPYC, Intel Xeon).", "r²SCAN relaxation of a slab, from a shake, in VASP, 3 runs (48 atoms): 755 to 2,562 s each on 32 vCPUs (AMD EPYC, Intel Xeon).", "a search of a guest's sites on the learned potential PET-MAD (48 atoms): 444 s on 16 vCPUs (AMD EPYC).", "r²SCAN single point of the closed cell, in VASP, 5 runs (48 atoms): 77 to 298 s each on 32 vCPUs (AMD EPYC).", "r²SCAN single point of a slab, in VASP, 6 runs (48 atoms): 183 to 1,882 s each on 32 vCPUs (AMD EPYC, Intel Xeon).", "r²SCAN single point of a partly opened cut, in VASP, 14 runs (48 atoms): 276 to 1,461 s each on 32 vCPUs (AMD EPYC, Intel Xeon).", "PBEsol relaxation of the crystal, in VASP (2 atoms): 32 s on 16 vCPUs (AMD EPYC).", "PBEsol single point of the closed cell, in VASP, 2 runs (48 atoms): 170 s each on 32 vCPUs (AMD EPYC).", "PBEsol single point of a slab, in VASP, 4 runs (48 atoms): 252 to 563 s each on 32 vCPUs (AMD EPYC).", "PBEsol single point of a partly opened cut, in VASP, 2 runs (48 atoms): 192 to 264 s each on 32 vCPUs (AMD EPYC).", "r²SCAN+rVV10 single point of the closed cell, in VASP, 2 runs (48 atoms): 170 to 253 s each on 32 vCPUs (AMD EPYC).", "r²SCAN+rVV10 single point of a slab, in VASP, 4 runs (48 atoms): 531 to 1,157 s each on 32 vCPUs (AMD EPYC).", "r²SCAN+rVV10 single point of a partly opened cut, in VASP, 2 runs (48 atoms): 384 to 390 s each on 32 vCPUs (AMD EPYC).", "HSE06 single point of the closed cell, in VASP, 2 runs (48 atoms): 252 to 864 s each on 32 vCPUs (AMD EPYC, Intel Xeon).", "HSE06 single point of a slab, in VASP, 2 runs (48 atoms): 743 to 3,295 s each on 32 vCPUs (AMD EPYC).", "r²SCAN relaxation of the crystal with its guest, in VASP (48 atoms): 424 s on 32 vCPUs (AMD EPYC).", "r²SCAN relaxation of the crystal with its guest, from a shake, in VASP (48 atoms): 870 s on 32 vCPUs (Intel Xeon)."]}